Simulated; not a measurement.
{"series": "Wet etching by water, helped by H₃PO₄, with 3 further water molecules: Si–OH, with H or GeH₃ on the centre", "what_changes": "the number of GeH₃ groups on the centre", "about": "These values are gathered from the members' own records, and the series may have further members that aren't given here. A pair of members is compared in the methods that have both. The methods disagree on it if two put it in opposite orders, each by more than any stated margin, and it's otherwise too close to tell if one is within that margin. Signs are counted likewise. A percentage is null where the mean size is within the margin. Agreement between methods doesn't show that they're right.", "quantities": [{"quantity": "the free-energy barrier at 25 °C, in kJ/mol, as the largest rise from the separate reactants, their complex or an intermediate", "methods_and_checks": ["Each cluster is a free molecule, whose name gives the bond that breaks after a dash, or as atoms 1 and 2 of its SMILES, and one step's rate isn't a film's etch rate. The functionals' values are def2-TZVPD single points by PySCF 2.15.1, in SMD water unless another continuum is named, on B3LYP-D4's structures, which a learned potential proposed, and with B3LYP-D4's vibrations. Any CCSD(T) is Psi4 1.11's DLPNO, with MP2's correction to the basis limit and ωB97M-V's solvation. The separate reactants are the cluster alone, and the etchant with its waters, each at 1 mol/L but for water, which is pure. Every method's barrier is along the path whose top is the lowest found by ωB97M-V, though it may start from a minimum beside that path, and every method's highest free energy is on that same path, which needn't be the lowest by the other methods. These calculations missed their check against measurements. ωB97M-V's barriers are 13 kJ/mol (17%) off on average for molecules in water, and order 49 of 53 clearly different pairs rightly, but its differences are about as far off as the measured ones are large. Against films' etch rates it's 27 kJ/mol (30%) off for Si, Ge and their compounds, and 44 (54%) too low for metals' oxides. It orders only 24 of 35 clear pairs of films rightly, and wrongly makes nitride faster than silica in dilute HF, and Ge slower than Si in H₂O₂.", "Water's own path also runs in such a bath, so a barrier above water's doesn't mean that this etchant slows the step."], "members": [{"member": "SiH₃–OH", "note": "Associative.", "ωB97M-V": 57.1, "PBE0-D3(BJ)": 53.5, "r²SCAN-D4": 54.7, "LC-ωPBE-D3(BJ)": 54.0, "ωB97M-V in C-PCM": 59.1}, {"member": "SiH₂(GeH₃)–OH", "note": "Associative.", "ωB97M-V": 59.1, "PBE0-D3(BJ)": 58.6, "r²SCAN-D4": 59.8, "LC-ωPBE-D3(BJ)": 56.1, "ωB97M-V in C-PCM": 70.5}, {"member": "SiH(GeH₃)₂–OH", "note": "Associative.", "ωB97M-V": 66.7, "PBE0-D3(BJ)": 69.2, "r²SCAN-D4": 70.0, "LC-ωPBE-D3(BJ)": 62.8, "ωB97M-V in C-PCM": 74.8}, {"member": "Si(GeH₃)₃–OH", "note": "Associative.", "ωB97M-V": 76.6, "PBE0-D3(BJ)": 79.9, "r²SCAN-D4": 79.6, "LC-ωPBE-D3(BJ)": 73.5, "ωB97M-V in C-PCM": 88.4}], "agreement": {"margin": 4.0, "all methods": {"on_each_member's_sign": {"agree": 4, "disagree": 0}, "on_each_pair's_order": {"agree": 5, "disagree": 0, "too_close_to_tell": 1}}, "PBE0-D3(BJ) against ωB97M-V": {"on_each_member's_sign": {"agree": 4, "disagree": 0}, "on_each_pair's_order": {"agree": 5, "disagree": 0, "too_close_to_tell": 1}, "mean_difference": 0.425, "mean_absolute_difference_as_percent_of_the_mean_size": 3.8, "mean_absolute_difference_in_changes_between_members_as_percent_of_their_mean_size": 35.9}, "r²SCAN-D4 against ωB97M-V": {"on_each_member's_sign": {"agree": 4, "disagree": 0}, "on_each_pair's_order": {"agree": 5, "disagree": 0, "too_close_to_tell": 1}, "mean_difference": 1.15, "mean_absolute_difference_as_percent_of_the_mean_size": 3.6, "mean_absolute_difference_in_changes_between_members_as_percent_of_their_mean_size": 29.3}, "LC-ωPBE-D3(BJ) against ωB97M-V": {"on_each_member's_sign": {"agree": 4, "disagree": 0}, "on_each_pair's_order": {"agree": 5, "disagree": 0, "too_close_to_tell": 1}, "mean_difference": -3.28, "mean_absolute_difference_as_percent_of_the_mean_size": 5.0, "mean_absolute_difference_in_changes_between_members_as_percent_of_their_mean_size": 4.1}, "ωB97M-V in C-PCM against ωB97M-V": {"on_each_member's_sign": {"agree": 4, "disagree": 0}, "on_each_pair's_order": {"agree": 5, "disagree": 0, "too_close_to_tell": 1}, "mean_difference": 8.33, "mean_absolute_difference_as_percent_of_the_mean_size": 12.8, "mean_absolute_difference_in_changes_between_members_as_percent_of_their_mean_size": 49.5}}}, {"quantity": "the path's highest free energy above the separate reactants at 25 °C, in kJ/mol", "methods_and_checks": ["Each cluster is a free molecule, whose name gives the bond that breaks after a dash, or as atoms 1 and 2 of its SMILES, and one step's rate isn't a film's etch rate. The functionals' values are def2-TZVPD single points by PySCF 2.15.1, in SMD water unless another continuum is named, on B3LYP-D4's structures, which a learned potential proposed, and with B3LYP-D4's vibrations. Any CCSD(T) is Psi4 1.11's DLPNO, with MP2's correction to the basis limit and ωB97M-V's solvation. The separate reactants are the cluster alone, and the etchant with its waters, each at 1 mol/L but for water, which is pure. Every method's barrier is along the path whose top is the lowest found by ωB97M-V, though it may start from a minimum beside that path, and every method's highest free energy is on that same path, which needn't be the lowest by the other methods. These calculations missed their check against measurements. ωB97M-V's barriers are 13 kJ/mol (17%) off on average for molecules in water, and order 49 of 53 clearly different pairs rightly, but its differences are about as far off as the measured ones are large. Against films' etch rates it's 27 kJ/mol (30%) off for Si, Ge and their compounds, and 44 (54%) too low for metals' oxides. It orders only 24 of 35 clear pairs of films rightly, and wrongly makes nitride faster than silica in dilute HF, and Ge slower than Si in H₂O₂.", "Water's own path also runs in such a bath, so a barrier above water's doesn't mean that this etchant slows the step."], "members": [{"member": "SiH₃–OH", "ωB97M-V": 57.1, "PBE0-D3(BJ)": 53.5, "r²SCAN-D4": 54.7, "LC-ωPBE-D3(BJ)": 54.0, "ωB97M-V in C-PCM": 59.1}, {"member": "SiH₂(GeH₃)–OH", "ωB97M-V": 59.1, "PBE0-D3(BJ)": 58.6, "r²SCAN-D4": 59.8, "LC-ωPBE-D3(BJ)": 56.1, "ωB97M-V in C-PCM": 70.5}, {"member": "SiH(GeH₃)₂–OH", "ωB97M-V": 66.7, "PBE0-D3(BJ)": 69.2, "r²SCAN-D4": 70.0, "LC-ωPBE-D3(BJ)": 62.8, "ωB97M-V in C-PCM": 74.8}, {"member": "Si(GeH₃)₃–OH", "ωB97M-V": 76.6, "PBE0-D3(BJ)": 79.9, "r²SCAN-D4": 79.6, "LC-ωPBE-D3(BJ)": 73.5, "ωB97M-V in C-PCM": 88.4}], "agreement": {"margin": 4.0, "all methods": {"on_each_member's_sign": {"agree": 4, "disagree": 0}, "on_each_pair's_order": {"agree": 5, "disagree": 0, "too_close_to_tell": 1}}, "PBE0-D3(BJ) against ωB97M-V": {"on_each_member's_sign": {"agree": 4, "disagree": 0}, "on_each_pair's_order": {"agree": 5, "disagree": 0, "too_close_to_tell": 1}, "mean_difference": 0.425, "mean_absolute_difference_as_percent_of_the_mean_size": 3.8, "mean_absolute_difference_in_changes_between_members_as_percent_of_their_mean_size": 35.9}, "r²SCAN-D4 against ωB97M-V": {"on_each_member's_sign": {"agree": 4, "disagree": 0}, "on_each_pair's_order": {"agree": 5, "disagree": 0, "too_close_to_tell": 1}, "mean_difference": 1.15, "mean_absolute_difference_as_percent_of_the_mean_size": 3.6, "mean_absolute_difference_in_changes_between_members_as_percent_of_their_mean_size": 29.3}, "LC-ωPBE-D3(BJ) against ωB97M-V": {"on_each_member's_sign": {"agree": 4, "disagree": 0}, "on_each_pair's_order": {"agree": 5, "disagree": 0, "too_close_to_tell": 1}, "mean_difference": -3.28, "mean_absolute_difference_as_percent_of_the_mean_size": 5.0, "mean_absolute_difference_in_changes_between_members_as_percent_of_their_mean_size": 4.1}, "ωB97M-V in C-PCM against ωB97M-V": {"on_each_member's_sign": {"agree": 4, "disagree": 0}, "on_each_pair's_order": {"agree": 5, "disagree": 0, "too_close_to_tell": 1}, "mean_difference": 8.33, "mean_absolute_difference_as_percent_of_the_mean_size": 12.8, "mean_absolute_difference_in_changes_between_members_as_percent_of_their_mean_size": 49.5}}}]}